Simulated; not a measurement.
{"formula": "La6AgAl5", "space_group": "Cmmm", "property": "orbital make-up of the electronic states", "method": {"name": "r²SCAN, with Löwdin's projections of the states", "program": "our DFT code", "known_error": "In our tests on 61 crystals, our DFT code and VASP agreed within 0.05 eV on a centre and 1 point on a share nine times in ten, but another choice of orbitals often changes a share by 10 to 60% of itself, and typically moves a centre by 0.1 eV, or by 0.3 for an early metal's d and 0.7 for a metal's p."}, "notes": ["Our DFT code projects the states on free atoms' orbitals, made orthogonal by Löwdin's method, and our own script averages over energy, so counts and shares are approximate.", "A shell's centre is the mean energy of the middle 80% of its filled states, over all its element's atoms, and its marks are the means around their 10% and 90% points. Its count includes its share of the bonds, so a formally empty shell has one too.", "Energies are from the Fermi level, and states are counted down to −12 eV, or −17 for La 5d and Al 3p. A shell may have gaps between its marks, so its centre is a mean and needn't be a level. Weight in a distant band can pull a mark far out, and the centre too.", "Densities of states are of both spins, and are converged to about 5%, except beside narrow peaks and in dips. Those at the Fermi level are averaged over about 0.1 eV, so beside a steep edge they take in its tail.", "The rest of the states lies in shells that aren't named, such as most elements' outer s, or in no orbital, as between the atoms. Most metals' empty p shells aren't projected on, so their neighbours' counts and shares take in part of that weight.", "The d shell of La is wide enough to take in part of the neighbours' states, so its weight in the filled states and at the Fermi level can be too high.", "The f shell of La is empty in the free atom, so its count is mixed in from other states, and its weight in the filled states and at the Fermi level depends much on the projection."], "structure": {"cell": {"a": 5.392, "b": 16.193, "c": 7.687}, "sites": [["La", "4k", 0, 0, 0.2494], ["La", "8n", 0, 0.3341, 0.2511], ["Ag", "2b", 0.5, 0, 0], ["Al", "2c", 0.5, 0, 0.5], ["Al", "4i", 0, 0.1665, 0], ["Al", "4j", 0, 0.1663, 0.5]], "relaxed_in": "r²SCAN", "starting_structure": "a guess, made by putting other elements into a known structure and scaling its cell"}, "values": {"filled_shells": {"La 5d": {"electrons_per_atom": 2.3, "centre_eV": -1.78, "lower_mark_eV": -4.8, "upper_mark_eV": -0.3}, "La 4f": {"electrons_per_atom": 0.1, "centre_eV": -0.97, "lower_mark_eV": -3.5, "upper_mark_eV": -0.1}, "Ag 4d": {"electrons_per_atom": 9.7, "centre_eV": -4.81, "lower_mark_eV": -5.1, "upper_mark_eV": -4.4}, "Al 3p": {"electrons_per_atom": 2.0, "centre_eV": -1.38, "lower_mark_eV": -3.3, "upper_mark_eV": -0.3}}, "states_at_the_fermi_level_per_eV_per_atom": 0.83, "mean_states_per_eV_per_atom_in_ranges_from_the_fermi_level": {"−1.5 to 0 eV": 0.81, "−0.3 to 0 eV": 0.85, "0 to 0.3 eV": 0.6, "0 to 1.5 eV": 1.03}, "shares_at_the_fermi_level_percent": {"La 5d": 55, "Al 3p": 29, "La 4f": 6, "Ag 4d": 2, "the rest": 8}, "states_at_the_fermi_level_per_eV_per_atom_of_its_element": {"La 5d": 0.92, "La 4f": 0.11, "Ag 4d": 0.16, "Al 3p": 0.57}}, "ground_state": {"method": "r²SCAN", "program": "our DFT code", "energy_above_hull_meV_per_atom": 87, "magnetic_order": "none"}, "notes_on_the_results": {"notes": ["Within 1.5 eV of the Fermi level the density of states, per eV and atom and averaged over about 0.1 eV, is highest (1.95) at +1.00 eV. Within 1.5 eV of the Fermi level it is lowest (0.27) at +0.45 eV."]}, "run_times": {"this_property": ["Our DFT code, r²SCAN single point with density of states (12 atoms, 245 k-points, 1,521-point k-mesh for the density of states): 56 s on 16 vCPUs (AMD EPYC)."]}}